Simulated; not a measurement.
{"property": "migration barrier, by several methods", "host": "Ge", "host_structure": "diamond-cubic", "defect": "interstitial Pt", "charge": 0, "unpaired_electrons": 0, "definition": "The highest point of the lowest path that was found on which the guest can travel without end in at least one direction, counted from the defect's lowest form (a form is a relaxed local minimum), at a fixed charge and spin. As for diffusion in equilibrium, the path needn't pass through that form, though a guest that starts there has to get out of it first. The guest may take a host atom's site while that atom stays beside it (within 3.3 Å for the lowest form, unless the path has a lower one, and about 4.7 Å on the way, or 0.3 Å more in the larger cell). It leaves out the energy to form the defect, and any trapping at others. That path is r²SCAN's, for travel in all three dimensions. A rough first look in r²SCAN tried the charges +2, +1 and 0, and set aside +2 and +1, for which it had no lowest form that held its carriers. This one was taken as the only one left. It needn't be the stable one at a given Fermi level.", "in_every_method": "The structures are r²SCAN's, in fixed supercells on the host's r²SCAN lattice, and the other methods' values are at those. A method shares the doubts of those that it builds on. There is no zero-point, thermal or spin–orbit term, and the two functionals have no added dispersion term. The values are for supercells with no spin polarisation, and a state with opposite moments on two parts of the defect can be lower.", "check_against_measurements": "The measured barriers were of guests and vacancies, mostly in silicon, all under 2.1 eV, and none of a halogen. RPA+ and CCSD(T) came no nearer than r²SCAN. The search can miss a lower form or path, which no later method would mend, and a measured barrier can include trapping or be along a harder direction.", "methods": [{"method": "r²SCAN", "program": "dft", "how": "Plane-wave PAW DFT, on the host's r²SCAN lattice, with the supercell fixed and all atoms free. Forms were relaxed from many starts and joined by climbing-image elastic bands, in r²SCAN at 420 eV, in 64 sites with 2×2×2 k-points. The search then went on from its low forms and hops in 216 sites with one mean-value k-point. In all it took 38 relaxations and 12 bands in r²SCAN. r²SCAN's barrier is from single points on the deciding structures, at 520 eV with 2×2×2 k-points. Those runs were made earlier, and aren't among the times below.", "known_error": "It missed 20 measured barriers in covalent semiconductors by 0.11 eV on average (at worst 0.75 too low).", "barrier_eV": 0.48}, {"method": "HSE06", "program": "dft", "how": "r²SCAN's value, plus the change from r²SCAN to HSE06 in self-consistent single points, in 64 sites at 520 eV with 2×2×2 k-points.", "known_error": "It missed 20 measured barriers in covalent semiconductors by 0.14 eV on average (at worst 0.76 too low).", "barrier_eV": 0.44}, {"method": "RPA+ on r²SCAN's orbitals", "program": "dft", "how": "r²SCAN's value, plus the change from r²SCAN to exact exchange with random-phase correlation and a local short-range correction, evaluated once on r²SCAN's orbitals. That is for the whole cell of 64 sites at 500 eV, without the cores' correlation, at the one k-point (½, ½, 0).", "known_error": "It missed 19 measured barriers in covalent semiconductors by 0.11 eV on average (at worst 0.78 too low). Another k-point moved its change by up to 0.24 eV in a test with a small gap, and by 0.03 or less in four others.", "barrier_eV": 0.47, "each_run_with_its_scf": ["33.8 minutes on 32 vCPUs, with 26 GiB", "34.0 minutes on 32 vCPUs, with 26 GiB"]}, {"method": "RPA+ on HSE06's orbitals", "program": "dft", "how": "HSE06's value, plus the change from HSE06 to exact exchange with random-phase correlation and a local short-range correction, evaluated once on HSE06's orbitals. That is for the whole cell of 64 sites at 500 eV, without the cores' correlation, at the one k-point (½, ½, 0).", "known_error": "It missed 20 measured barriers in covalent semiconductors by 0.11 eV on average (at worst 0.77 too low). Other k-points moved its change by up to 0.05 eV in five hops in Si and Ge.", "doubts": ["Some of these results are doubtful; see the notes after them."], "barrier_eV": 0.46, "each_run_with_its_scf": ["44.9 minutes on 32 vCPUs, with 34 GiB", "48.9 minutes on 32 vCPUs, with 34 GiB"], "notes_on_the_results": {"doubts": ["The program warned of gap_may_close, as given below."]}}, {"method": "CCSD(T) embedded in RPA+", "program": "dft", "how": "The value in RPA+ on HSE06's orbitals, plus the change when coupled cluster with singles, doubles and perturbative triples replaces it for a region around the defect, in the same cell and at the same k-point. It keeps about 8 to 11 virtual natural orbitals for each occupied one, with an MP2 correction for more. The rest of the crystal stays in RPA+.", "known_error": "It missed 20 measured barriers in covalent semiconductors by 0.11 eV on average (at worst 0.73 too low). A larger region or more virtual orbitals moved it by up to 0.03 eV in five simple closed-shell hops.", "why_null": "It wasn't run, since a region of whole shells, with all the nearest neighbours of the atoms that change, would have over about 48 occupied orbitals, the limit that was set for these machines' memory.", "barrier_eV": null}], "warnings_in_those_runs": {"gap_may_close": "In an SCF for embedding: The band gap may be spurious or overestimated because this calculation uses exact exchange with too few k-points."}, "structures": {"about": "r²SCAN's places in the smaller cell, in Å, of the atoms near the change, at the minimum and then at the saddle, where like atoms are paired by nearness. The saddle needn't lie beside the minimum, so the arrows needn't show a single hop, and an atom's periodic image may be nearer to the guest than the place that is shown.", "unit_cell_ang": [[5.675, 0.0, 0.0], [0.0, 5.675, 0.0], [0.0, 0.0, 5.675]], "supercell_ang": [[0.0, -11.35, 0.0], [-11.35, 0.0, 0.0], [0.0, 0.0, -11.35]], "atoms": ["Pt 0.00 0.00 0.00 → 0.40 0.90 -0.50", "Ge -0.74 2.24 0.75 → -0.91 2.35 0.94", "Ge -2.25 0.73 -0.77 → -2.16 0.76 -0.65", "Ge 0.77 0.73 2.25 → 0.65 0.76 2.14", "Ge -0.74 -0.78 -2.26 → -0.68 -0.75 -2.16", "Ge 2.26 -0.78 0.74 → 2.14 -0.73 0.67", "Ge 0.77 -2.27 -0.76 → 0.74 -2.20 -0.75", "Ge 2.10 2.07 -2.09 → 2.13 2.08 -2.13", "Ge 0.71 3.56 -0.71 → 0.65 3.55 -0.65", "Ge 0.71 0.68 -3.58 → 0.75 0.66 -3.61", "Ge 3.59 0.68 -0.71 → 3.61 0.67 -0.74"]}, "run_times": ["r²SCAN single point, in the DFT code, 2 runs (65 atoms): 19 to 29 s each on 16 vCPUs (AMD EPYC).", "HSE06 single point, in the DFT code, 2 runs (65 atoms): 184 to 195 s each on 16 vCPUs (AMD EPYC).", "RPA+ single point on r²SCAN's orbitals, in the DFT code, 2 runs (65 atoms): 2,030 to 2,041 s each on 32 vCPUs (AMD EPYC).", "RPA+ single point on HSE06's orbitals, in the DFT code, 2 runs (65 atoms): 2,696 to 2,934 s each on 32 vCPUs (AMD EPYC)."]}